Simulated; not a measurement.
{"series": "Grain boundaries in RuAl (CsCl type): symmetric tilt about [11-2]", "what_changes": "the tilt angle, which is 0° on (1-10)", "about": "These values are gathered from the members' own records, and the series may have further members that aren't given here. A pair of members is compared in the methods that have both. The methods disagree on it if two put it in opposite orders, each by more than any stated margin, and it's otherwise too close to tell if one is within that margin. Signs are counted likewise. A percentage is null where the mean size is within the margin. Agreement between methods doesn't show that they're right.", "quantities": [{"quantity": "the boundary's energy, in J/m²", "methods_and_checks": [{"for": ["23.1°, Σ75 (7-51)[11-2] symmetric tilt boundary", "27.5°, Σ53 (6-41)[11-2] symmetric tilt boundary", "44.4°, Σ21 (4-21)[11-2] symmetric tilt boundary", "52.2°, Σ31 (7-32)[11-2] symmetric tilt boundary", "63.0°, Σ11 (113)[1-10] symmetric tilt boundary", "72.6°, Σ77 (8-23)[11-2] symmetric tilt boundary", "78.5°, Σ15 (5-12)[11-2] symmetric tilt boundary", "85.1°, Σ59 (7-13)[11-2] symmetric tilt boundary", "101.5°, Σ5 (210)[001] symmetric tilt boundary", "117.0°, Σ33 (714)[11-2] symmetric tilt boundary", "122.9°, Σ35 (513)[11-2] symmetric tilt boundary", "135.6°, Σ7 (321)[-111] symmetric tilt boundary", "149.6°, Σ29 (423)[11-2] symmetric tilt boundary", "156.9°, Σ25 (534)[11-2] symmetric tilt boundary", "161.4°, Σ77 (645)[11-2] symmetric tilt boundary"], "about": "DFT at 0 K in the DFT code, on the lowest form that a search with potentials found, but for any that was set aside. r²SCAN relaxed it, and PBEsol and RPBE are single points, scaled to their own bulk volumes. The boundary has the crystal's own composition. The parted faces keep the boundary's repeat, with no larger reconstruction, and may keep part of the boundary. A larger repeat or a further search may find a weaker cut. Our energies of conducting compounds' boundaries have no lab check, as we found no usable measurement."}, {"for": ["180°, Σ3 (111)[1-10] symmetric tilt boundary"], "about": "DFT at 0 K in the DFT code, on the lowest form that a search with potentials found, but for any that was set aside. r²SCAN relaxed it, and PBEsol and RPBE are single points, scaled to their own bulk volumes. The boundary has the crystal's own composition. The parted faces keep the boundary's repeat, or a small multiple of it, with no larger reconstruction, and may keep part of the boundary. A larger repeat or a further search may find a weaker cut. Our energies of conducting compounds' boundaries have no lab check, as we found no usable measurement."}], "members": [{"member": "23.1°, Σ75 (7-51)[11-2] symmetric tilt boundary", "note": "The grains are distorted even in their middles (an atom's neighbours lie up to 0.14 Å from their places), so the two boundaries interact. ", "r²SCAN": 1.726, "PBEsol": 1.726, "RPBE": 1.537}, {"member": "27.5°, Σ53 (6-41)[11-2] symmetric tilt boundary", "r²SCAN": 1.757, "PBEsol": 1.758, "RPBE": 1.561}, {"member": "44.4°, Σ21 (4-21)[11-2] symmetric tilt boundary", "r²SCAN": 1.715, "PBEsol": 1.702, "RPBE": 1.518}, {"member": "52.2°, Σ31 (7-32)[11-2] symmetric tilt boundary", "r²SCAN": 1.788, "PBEsol": 1.749, "RPBE": 1.572}, {"member": "63.0°, Σ11 (113)[1-10] symmetric tilt boundary", "r²SCAN": 1.764, "PBEsol": 1.706, "RPBE": 1.539}, {"member": "72.6°, Σ77 (8-23)[11-2] symmetric tilt boundary", "r²SCAN": 1.832, "PBEsol": 1.79, "RPBE": 1.608}, {"member": "78.5°, Σ15 (5-12)[11-2] symmetric tilt boundary", "r²SCAN": 1.732, "PBEsol": 1.703, "RPBE": 1.526}, {"member": "85.1°, Σ59 (7-13)[11-2] symmetric tilt boundary", "note": "The grains are distorted even in their middles (an atom's neighbours lie up to 0.14 Å from their places), so the two boundaries interact. ", "r²SCAN": 1.746, "PBEsol": 1.749, "RPBE": 1.557}, {"member": "101.5°, Σ5 (210)[001] symmetric tilt boundary", "r²SCAN": 1.198, "PBEsol": 1.248, "RPBE": 1.104}, {"member": "117.0°, Σ33 (714)[11-2] symmetric tilt boundary", "note": "With all its atoms free, the cleaved cell's thin grains or its second boundary changed, and r²SCAN's work of separation was 3.60 J/m². So the half of it around that boundary was held, which can leave the work a few per cent high.", "r²SCAN": 1.769, "PBEsol": 1.764, "RPBE": 1.573}, {"member": "122.9°, Σ35 (513)[11-2] symmetric tilt boundary", "r²SCAN": 1.788, "PBEsol": 1.79, "RPBE": 1.589}, {"member": "135.6°, Σ7 (321)[-111] symmetric tilt boundary", "note": "With all its atoms free, the cleaved cell's thin grains or its second boundary changed, and r²SCAN's work of separation was 3.82 J/m². So the half of it around that boundary was held, which can leave the work a few per cent high.", "r²SCAN": 1.542, "PBEsol": 1.514, "RPBE": 1.351}, {"member": "149.6°, Σ29 (423)[11-2] symmetric tilt boundary", "r²SCAN": 1.526, "PBEsol": 1.511, "RPBE": 1.352}, {"member": "156.9°, Σ25 (534)[11-2] symmetric tilt boundary", "r²SCAN": 1.385, "PBEsol": 1.372, "RPBE": 1.233}, {"member": "161.4°, Σ77 (645)[11-2] symmetric tilt boundary", "r²SCAN": 1.536, "PBEsol": 1.509, "RPBE": 1.354}, {"member": "180°, Σ3 (111)[1-10] symmetric tilt boundary", "r²SCAN": 1.557, "PBEsol": 1.539, "RPBE": 1.362}], "agreement": {"margin": 0.02, "all methods": {"on_each_member's_sign": {"agree": 16, "disagree": 0}, "on_each_pair's_order": {"agree": 94, "disagree": 0, "too_close_to_tell": 26}}, "PBEsol against r²SCAN": {"on_each_member's_sign": {"agree": 16, "disagree": 0}, "on_each_pair's_order": {"agree": 96, "disagree": 0, "too_close_to_tell": 24}, "mean_difference": -0.0144, "mean_absolute_difference_as_percent_of_the_mean_size": 1.3, "mean_absolute_difference_in_changes_between_members_as_percent_of_their_mean_size": 14.5}, "RPBE against r²SCAN": {"on_each_member's_sign": {"agree": 16, "disagree": 0}, "on_each_pair's_order": {"agree": 95, "disagree": 0, "too_close_to_tell": 25}, "mean_difference": -0.189, "mean_absolute_difference_as_percent_of_the_mean_size": 11.5, "mean_absolute_difference_in_changes_between_members_as_percent_of_their_mean_size": 16.6}}}, {"quantity": "the work of separation, in J/m²", "methods_and_checks": [{"for": ["23.1°, Σ75 (7-51)[11-2] symmetric tilt boundary", "27.5°, Σ53 (6-41)[11-2] symmetric tilt boundary", "44.4°, Σ21 (4-21)[11-2] symmetric tilt boundary", "52.2°, Σ31 (7-32)[11-2] symmetric tilt boundary", "63.0°, Σ11 (113)[1-10] symmetric tilt boundary", "72.6°, Σ77 (8-23)[11-2] symmetric tilt boundary", "78.5°, Σ15 (5-12)[11-2] symmetric tilt boundary", "85.1°, Σ59 (7-13)[11-2] symmetric tilt boundary", "101.5°, Σ5 (210)[001] symmetric tilt boundary", "117.0°, Σ33 (714)[11-2] symmetric tilt boundary", "122.9°, Σ35 (513)[11-2] symmetric tilt boundary", "135.6°, Σ7 (321)[-111] symmetric tilt boundary", "149.6°, Σ29 (423)[11-2] symmetric tilt boundary", "156.9°, Σ25 (534)[11-2] symmetric tilt boundary", "161.4°, Σ77 (645)[11-2] symmetric tilt boundary"], "about": "DFT at 0 K in the DFT code, on the lowest form that a search with potentials found, but for any that was set aside. r²SCAN relaxed it, and PBEsol and RPBE are single points, scaled to their own bulk volumes. The boundary has the crystal's own composition. The parted faces keep the boundary's repeat, with no larger reconstruction, and may keep part of the boundary. A larger repeat or a further search may find a weaker cut. Our energies of conducting compounds' boundaries have no lab check, as we found no usable measurement."}, {"for": ["180°, Σ3 (111)[1-10] symmetric tilt boundary"], "about": "DFT at 0 K in the DFT code, on the lowest form that a search with potentials found, but for any that was set aside. r²SCAN relaxed it, and PBEsol and RPBE are single points, scaled to their own bulk volumes. The boundary has the crystal's own composition. The parted faces keep the boundary's repeat, or a small multiple of it, with no larger reconstruction, and may keep part of the boundary. A larger repeat or a further search may find a weaker cut. Our energies of conducting compounds' boundaries have no lab check, as we found no usable measurement."}], "members": [{"member": "23.1°, Σ75 (7-51)[11-2] symmetric tilt boundary", "note": "The grains are distorted even in their middles (an atom's neighbours lie up to 0.14 Å from their places), so the two boundaries interact. ", "r²SCAN": 3.55, "PBEsol": 3.82, "RPBE": 3.0}, {"member": "27.5°, Σ53 (6-41)[11-2] symmetric tilt boundary", "r²SCAN": 3.58, "PBEsol": 3.87, "RPBE": 3.04}, {"member": "44.4°, Σ21 (4-21)[11-2] symmetric tilt boundary", "r²SCAN": 3.71, "PBEsol": 4.04, "RPBE": 3.19}, {"member": "52.2°, Σ31 (7-32)[11-2] symmetric tilt boundary", "r²SCAN": 3.67, "PBEsol": 4.07, "RPBE": 3.2}, {"member": "63.0°, Σ11 (113)[1-10] symmetric tilt boundary", "r²SCAN": 3.6, "PBEsol": 3.87, "RPBE": 3.16}, {"member": "72.6°, Σ77 (8-23)[11-2] symmetric tilt boundary", "r²SCAN": 3.65, "PBEsol": 4.02, "RPBE": 3.18}, {"member": "78.5°, Σ15 (5-12)[11-2] symmetric tilt boundary", "r²SCAN": 3.47, "PBEsol": 3.81, "RPBE": 3.04}, {"member": "85.1°, Σ59 (7-13)[11-2] symmetric tilt boundary", "note": "The grains are distorted even in their middles (an atom's neighbours lie up to 0.14 Å from their places), so the two boundaries interact. ", "r²SCAN": 3.61, "PBEsol": 3.92, "RPBE": 3.11}, {"member": "101.5°, Σ5 (210)[001] symmetric tilt boundary", "r²SCAN": 3.83, "PBEsol": 3.96, "RPBE": 3.23}, {"member": "117.0°, Σ33 (714)[11-2] symmetric tilt boundary", "note": "With all its atoms free, the cleaved cell's thin grains or its second boundary changed, and r²SCAN's work of separation was 3.60 J/m². So the half of it around that boundary was held, which can leave the work a few per cent high.", "r²SCAN": 3.61, "PBEsol": 3.87, "RPBE": 3.06}, {"member": "122.9°, Σ35 (513)[11-2] symmetric tilt boundary", "r²SCAN": 3.62, "PBEsol": 3.91, "RPBE": 3.09}, {"member": "135.6°, Σ7 (321)[-111] symmetric tilt boundary", "note": "With all its atoms free, the cleaved cell's thin grains or its second boundary changed, and r²SCAN's work of separation was 3.82 J/m². So the half of it around that boundary was held, which can leave the work a few per cent high.", "r²SCAN": 3.83, "PBEsol": 4.1, "RPBE": 3.25}, {"member": "149.6°, Σ29 (423)[11-2] symmetric tilt boundary", "r²SCAN": 4.03, "PBEsol": 4.36, "RPBE": 3.45}, {"member": "156.9°, Σ25 (534)[11-2] symmetric tilt boundary", "r²SCAN": 4.24, "PBEsol": 4.57, "RPBE": 3.64}, {"member": "161.4°, Σ77 (645)[11-2] symmetric tilt boundary", "r²SCAN": 4.16, "PBEsol": 4.52, "RPBE": 3.6}, {"member": "180°, Σ3 (111)[1-10] symmetric tilt boundary", "r²SCAN": 4.27, "PBEsol": 4.5, "RPBE": 3.63}], "agreement": {"margin": 0.04, "all methods": {"on_each_member's_sign": {"agree": 16, "disagree": 0}, "on_each_pair's_order": {"agree": 88, "disagree": 4, "too_close_to_tell": 28}}, "PBEsol against r²SCAN": {"on_each_member's_sign": {"agree": 16, "disagree": 0}, "on_each_pair's_order": {"agree": 94, "disagree": 3, "too_close_to_tell": 23}, "mean_difference": 0.299, "mean_absolute_difference_as_percent_of_the_mean_size": 7.9, "mean_absolute_difference_in_changes_between_members_as_percent_of_their_mean_size": 24.8}, "RPBE against r²SCAN": {"on_each_member's_sign": {"agree": 16, "disagree": 0}, "on_each_pair's_order": {"agree": 91, "disagree": 0, "too_close_to_tell": 29}, "mean_difference": -0.535, "mean_absolute_difference_as_percent_of_the_mean_size": 14.2, "mean_absolute_difference_in_changes_between_members_as_percent_of_their_mean_size": 24.8}}}, {"quantity": "the excess volume, in Å³/Å²", "methods_and_checks": [{"for": ["23.1°, Σ75 (7-51)[11-2] symmetric tilt boundary", "27.5°, Σ53 (6-41)[11-2] symmetric tilt boundary", "44.4°, Σ21 (4-21)[11-2] symmetric tilt boundary", "52.2°, Σ31 (7-32)[11-2] symmetric tilt boundary", "63.0°, Σ11 (113)[1-10] symmetric tilt boundary", "72.6°, Σ77 (8-23)[11-2] symmetric tilt boundary", "78.5°, Σ15 (5-12)[11-2] symmetric tilt boundary", "85.1°, Σ59 (7-13)[11-2] symmetric tilt boundary", "101.5°, Σ5 (210)[001] symmetric tilt boundary", "117.0°, Σ33 (714)[11-2] symmetric tilt boundary", "122.9°, Σ35 (513)[11-2] symmetric tilt boundary", "135.6°, Σ7 (321)[-111] symmetric tilt boundary", "149.6°, Σ29 (423)[11-2] symmetric tilt boundary", "156.9°, Σ25 (534)[11-2] symmetric tilt boundary", "161.4°, Σ77 (645)[11-2] symmetric tilt boundary"], "about": "DFT at 0 K in the DFT code, on the lowest form that a search with potentials found, but for any that was set aside. r²SCAN relaxed it, and PBEsol and RPBE are single points, scaled to their own bulk volumes. The boundary has the crystal's own composition. The parted faces keep the boundary's repeat, with no larger reconstruction, and may keep part of the boundary. A larger repeat or a further search may find a weaker cut. Our energies of conducting compounds' boundaries have no lab check, as we found no usable measurement."}, {"for": ["180°, Σ3 (111)[1-10] symmetric tilt boundary"], "about": "DFT at 0 K in the DFT code, on the lowest form that a search with potentials found, but for any that was set aside. r²SCAN relaxed it, and PBEsol and RPBE are single points, scaled to their own bulk volumes. The boundary has the crystal's own composition. The parted faces keep the boundary's repeat, or a small multiple of it, with no larger reconstruction, and may keep part of the boundary. A larger repeat or a further search may find a weaker cut. Our energies of conducting compounds' boundaries have no lab check, as we found no usable measurement."}], "members": [{"member": "23.1°, Σ75 (7-51)[11-2] symmetric tilt boundary", "note": "The grains are distorted even in their middles (an atom's neighbours lie up to 0.14 Å from their places), so the two boundaries interact. ", "r²SCAN": 0.32}, {"member": "27.5°, Σ53 (6-41)[11-2] symmetric tilt boundary", "r²SCAN": 0.35}, {"member": "44.4°, Σ21 (4-21)[11-2] symmetric tilt boundary", "r²SCAN": 0.39}, {"member": "52.2°, Σ31 (7-32)[11-2] symmetric tilt boundary", "r²SCAN": 0.31}, {"member": "63.0°, Σ11 (113)[1-10] symmetric tilt boundary", "r²SCAN": 0.31}, {"member": "72.6°, Σ77 (8-23)[11-2] symmetric tilt boundary", "r²SCAN": 0.31}, {"member": "78.5°, Σ15 (5-12)[11-2] symmetric tilt boundary", "r²SCAN": 0.31}, {"member": "85.1°, Σ59 (7-13)[11-2] symmetric tilt boundary", "note": "The grains are distorted even in their middles (an atom's neighbours lie up to 0.14 Å from their places), so the two boundaries interact. ", "r²SCAN": 0.31}, {"member": "101.5°, Σ5 (210)[001] symmetric tilt boundary", "r²SCAN": 0.22}, {"member": "117.0°, Σ33 (714)[11-2] symmetric tilt boundary", "note": "With all its atoms free, the cleaved cell's thin grains or its second boundary changed, and r²SCAN's work of separation was 3.60 J/m². So the half of it around that boundary was held, which can leave the work a few per cent high.", "r²SCAN": 0.32}, {"member": "122.9°, Σ35 (513)[11-2] symmetric tilt boundary", "r²SCAN": 0.37}, {"member": "135.6°, Σ7 (321)[-111] symmetric tilt boundary", "note": "With all its atoms free, the cleaved cell's thin grains or its second boundary changed, and r²SCAN's work of separation was 3.82 J/m². So the half of it around that boundary was held, which can leave the work a few per cent high.", "r²SCAN": 0.24}, {"member": "149.6°, Σ29 (423)[11-2] symmetric tilt boundary", "r²SCAN": 0.27}, {"member": "156.9°, Σ25 (534)[11-2] symmetric tilt boundary", "r²SCAN": 0.26}, {"member": "161.4°, Σ77 (645)[11-2] symmetric tilt boundary", "r²SCAN": 0.31}, {"member": "180°, Σ3 (111)[1-10] symmetric tilt boundary", "r²SCAN": 0.43}]}]}